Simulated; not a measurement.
{"formula": "BaAu6Si2", "space_group": "P4/mmm", "property": "orbital make-up of the electronic states", "method": {"name": "r²SCAN, with Löwdin's projections of the states", "program": "our DFT code", "known_error": "In our tests on 61 crystals, our DFT code and VASP agreed within 0.05 eV on a centre and 1 point on a share nine times in ten, but another choice of orbitals often changes a share by 10 to 60% of itself, and typically moves a centre by 0.1 eV, or by 0.3 for an early metal's d and 0.7 for a metal's p."}, "notes": ["Our DFT code projects the states on free atoms' orbitals, made orthogonal by Löwdin's method, and our own script averages over energy, so counts and shares are approximate.", "A shell's centre is the mean energy of the middle 80% of its filled states, over all its element's atoms, and its marks are the means around their 10% and 90% points. Its count includes its share of the bonds, so a formally empty shell has one too.", "Energies are from the Fermi level, and states are counted down to −12 eV, or −17 for Ba 5p and Si 3p. A shell may have gaps between its marks, so its centre is a mean and needn't be a level. Weight in a distant band can pull a mark far out, and the centre too.", "Densities of states are of both spins, and are converged to about 5%, except beside narrow peaks and in dips. Those at the Fermi level are averaged over about 0.1 eV, so beside a steep edge they take in its tail.", "The empty d shell of Ba is projected on for the shares, and not for the counts.", "The d shell of Ba is wide enough to take in part of the neighbours' states, so its weight at the Fermi level can be too high.", "These states are calculated without spin–orbit coupling, which would split Au 5d and Ba 5p."], "caution": "Some of these results are doubtful; see the notes after them.", "structure": {"cell": {"a": 4.628, "c": 8.292}, "sites": [["Ba", "1a", 0, 0, 0], ["Au", "1b", 0, 0, 0.5], ["Au", "1d", 0.5, 0.5, 0.5], ["Au", "4i", 0, 0.5, 0.2889], ["Si", "2h", 0.5, 0.5, 0.1585]], "relaxed_in": "r²SCAN", "starting_structure": "a guess, made by putting other elements into a known structure and scaling its cell"}, "values": {"filled_shells": {"Ba 5p": {"electrons_per_atom": 6.0, "centre_eV": -13.32, "lower_mark_eV": -13.5, "upper_mark_eV": -11.6}, "Au 5d": {"electrons_per_atom": 9.7, "centre_eV": -4.68, "lower_mark_eV": -6.4, "upper_mark_eV": -2.9}, "Si 3p": {"electrons_per_atom": 3.2, "centre_eV": -3.74, "lower_mark_eV": -7.6, "upper_mark_eV": -0.8}}, "states_at_the_fermi_level_per_eV_per_atom": 0.24, "mean_states_per_eV_per_atom_in_ranges_from_the_fermi_level": {"−1.5 to 0 eV": 0.33, "−0.3 to 0 eV": 0.25, "0 to 0.3 eV": 0.29, "0 to 1.5 eV": 0.3}, "shares_at_the_fermi_level_percent": {"Si 3p": 27, "Au 5d": 20, "Ba 5d": 12, "the rest": 42}, "states_at_the_fermi_level_per_eV_per_atom_of_its_element": {"Ba 5d": 0.25, "Au 5d": 0.071, "Si 3p": 0.29}}, "ground_state": {"method": "r²SCAN", "program": "our DFT code", "energy_above_hull_meV_per_atom": 93, "magnetic_order": "none"}, "notes_on_the_results": {"notes": ["Within 1.5 eV of the Fermi level the density of states, per eV and atom and averaged over about 0.1 eV, is highest (0.50) at −1.40 eV. Within 1.5 eV of the Fermi level it is lowest (0.24) at the Fermi level.", "The rest of the states lies in shells that aren't named, such as most elements' outer s, or in no orbital, as between the atoms. At the Fermi level it is so large that the named shells are a poor description. Most metals' empty p shells aren't projected on, so their neighbours' counts and shares take in part of that weight."]}, "run_times": {"this_property": ["Our DFT code, r²SCAN single point with density of states, 2 runs (9 atoms, 320 k-points, 1,568-point k-mesh for the density of states): 31 to 34 s each on 16 vCPUs (Intel Xeon).", "Of these, the runs added for the analysis of the shells (methods run: r²SCAN) used 8.3 vCPU-minutes.", "Of these, the runs added for the analysis of the Fermi level (methods run: r²SCAN) used 9.1 vCPU-minutes.", "A calculation may also rest on runs that weren't added for it."]}}